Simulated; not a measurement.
{"formula": "NaTlP2O7", "space_group": "P-1", "property": "band gap", "method": {"name": "HSE06, without phonons or spin–orbit coupling, but for the values that name the coupling", "program": "dft", "known_error": "In our tests on 150 semiconductors to which it gave 1 to 4 eV, HSE06 missed the measured gap by 0.3 eV on average, and was up to about 1 eV too narrow in ionic ones."}, "notes": ["The change that spin–orbit coupling makes to the gap is from HSE06 made self-consistent with it.", "Coordinates of k are in the reciprocal axes of the conventional cell."], "structure": {"cell": {"a": 6.643, "b": 6.653, "c": 6.928, "alpha": 65.78, "beta": 84.72, "gamma": 82.38}, "sites": [["Na", "2i", 0.12, 0.202, 0.3241], ["Tl", "2i", 0.3347, 0.3989, 0.7385], ["P", "2i", 0.1453, 0.7205, 0.2493], ["P", "2i", 0.3816, 0.8568, 0.8337], ["O", "2i", 0.0002, 0.5884, 0.1999], ["O", "2i", 0.0505, 0.8639, 0.3561], ["O", "2i", 0.2439, 0.8809, 0.028], ["O", "2i", 0.2723, 0.7311, 0.7429], ["O", "2i", 0.3262, 0.5525, 0.3677], ["O", "2i", 0.3971, 0.0955, 0.677], ["O", "2i", 0.4118, 0.2622, 0.08]], "relaxed_in": "r²SCAN", "starting_structure": "a guess, made by putting other elements into another crystal's structure, and relaxing or resizing it with learned potentials"}, "values": {"band_gap_eV": 3.55, "gap_type": "indirect", "valence_top_at": "zone-boundary point k = (0.5, 0.5, 0)", "conduction_bottom_at": "Γ", "least_direct_gap_eV": 3.68, "least_direct_gap_at": "Γ", "band_gap_with_spin_orbit_eV": 3.56, "least_direct_gap_with_spin_orbit_eV": 3.69}, "ground_state": {"method": "r²SCAN", "program": "dft", "energy_above_hull_meV_per_atom": 0, "band_gap_eV": 2.41, "band_gap_with_spin_orbit_eV": 2.42, "magnetic_order": "none"}, "run_times": {"this_property": ["HSE06 single point with band energies, 2 runs (22 atoms): 15 s (3×3×3 k-mesh, bands at 1 k-point) and 23 s (36 k-points, bands at 6 k-points) on 16 vCPUs (Intel Xeon).", "HSE06+SOC single point with band energies (22 atoms, 3×3×3 k-mesh, bands at 1 k-point): 1.7 min on 32 vCPUs (Intel Xeon).", "Together these used 63 vCPU-minutes."]}}